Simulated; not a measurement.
{"material": "F-43m InP(110) on Fm-3m GeTe(110)", "family": "junctions of semiconductors and insulators", "design": {"substrate": "GeTe Fm-3m", "film": "InP", "fit": 1}, "method": "One abrupt interface between two stoichiometric slabs in vacuum, at 0 K, with the film strained to the substrate. Indices are on the axes of each space group's standard setting. Each crystal was relaxed beforehand in r²SCAN+rVV10 in VASP. The learned potential PET-MAD ranked its faces and endings, and with D3 chose the arrangement, and but for magnetic metals and some other magnets set the film's thinning and inner displacements and each slab's far face, which DFT holds as they are. r²SCAN+rVV10 in our DFT code (PAW, 480 eV, dipole correction) relaxed up to 6 Å on each side of the interface, and the same atoms of each slab alone, for up to three pairs of endings. The values are those of the pair with the highest work of separation less the cost of its two cuts, which is the potential's less what the bare slabs gain in DFT. Band edges are those of the unstrained bulk crystals in HSE06, plus any spin–orbit shift from r²SCAN in VASP, lined up by the atoms' potentials in each slab's middle, and followed to the interface along any field there.", "check_against_measurements": {"summary": "The valence offsets were compared with published measurements on 103 pairs, whatever face was measured, and the conduction offsets on 40, many of them derived from measured gaps. They were 0.91 and 0.93 eV off (root mean square). Half of the valence offsets were within 0.38 eV, but 19 missed by over 1 eV, and the worst by 3.9 eV. Sorted afterwards, those with a face that is said to be made neutral by a partly filled plane, or with a warning of a field, did no better than predicting no change, and those with a gap of over 6 eV were about 1.2 eV off. The work and the dipole are unchecked. About a fifth of the library was added after this comparison: most of its magnets, ordered alloys and semimetals, every crystal of over 24 atoms, and those with Pr, Nd or a noble gas.", "properties": {"valence offset": {"bar": "missed, with a mean error in a change of 0.92 eV, against a bar of 0.35 and 1.76 for predicting no change", "least_change_taken_as_resolved": "0.95 eV"}, "conduction offset": {"bar": "missed, with a mean error in a change of 0.70 eV, against a bar of 0.35 and 1.42 for predicting no change", "least_change_taken_as_resolved": "0.95 eV"}}}, "known_limit": "Our DFT code often warns that a k-mesh, which is shifted off Γ, lacks the crystal's symmetry. For 107 bulk crystals with that warning, the HSE06 gaps were within 0.1 eV of VASP's. Its effect on the slabs is untested.", "warnings": ["Spin–orbit coupling may close or invert GeTe's gap, which these edges don't allow for, so they may be out by a few tenths of an eV.", "Nothing tests how far the two crystals would react in time, or whether this interface could be grown. Other faces, endings or oxygen contents can give very different values."], "caution": "Some of these results are doubtful; see the notes after them.", "substrate": {"formula": "GeTe", "space_group": "Fm-3m", "lattice_lengths_A": [5.945, 5.945, 5.945], "face": "(110)", "cells_in_the_ending": 1, "outer_planes_before_relaxing": "GeTe, GeTe at 2.1 Å", "on_the_relaxed_bare_face": "each element's outermost atom lies at a depth of 0.0 Å for Te and 0.3 Å for Ge", "hse06_gap_eV": 0.28, "r2scan_rvv10_gap_without_spin_orbit_coupling_eV": 0.12, "spin_orbit_coupling_included": true, "bare_ionisation_energy_eV": 4.58, "bare_electron_affinity_eV": 4.3}, "film": {"formula": "InP", "space_group": "F-43m", "lattice_lengths_A": [5.886, 5.886, 5.886], "face": "(110)", "cells_in_the_ending": 1, "outer_planes_before_relaxing": "InP, InP at 2.1 Å", "on_the_relaxed_bare_face": "each element's outermost atom lies at a depth of 0.0 Å for P and 0.7 Å for In", "note": "The lattice lengths are the unstrained crystal's, and the bare levels the strained film's.", "hse06_gap_eV": 1.38, "r2scan_rvv10_gap_without_spin_orbit_coupling_eV": 1.06, "spin_orbit_coupling_included": true, "bare_ionisation_energy_eV": 5.64, "bare_electron_affinity_eV": 4.26}, "fit": "1 cell of InP(110) on 1 of GeTe(110), with [1-10] along [1-10], in 25.0 Å² and 44 atoms; the film is strained by +1.0% and +1.0% in the plane and −0.7% along its normal", "values": {"valence_offset_eV": -1.24, "conduction_offset_eV": -0.14, "work_of_separation_J_per_m2": 0.85, "shortest_distance_across_A": 2.57, "interface_dipole_eV": -0.17, "alignment": "between types I and II, as the two conduction edges are nearly level"}, "standard_errors": {"valence_offset_eV": 0.2, "conduction_offset_eV": 0.2, "interface_dipole_eV": 0.2}, "definitions": {"valence_offset_eV": "The film's valence edge less the substrate's.", "conduction_offset_eV": "The film's conduction edge less the substrate's.", "work_of_separation_J_per_m2": "The energy to part the interface into two relaxed slabs, with the film still strained.", "shortest_distance_across_A": "The shortest distance between an atom of the substrate and one of the film.", "interface_dipole_eV": "How far joining raises the film's levels against the substrate's, from where a common vacuum level puts them.", "standard_errors": "Rough allowances for tied endings, a field in a slab, charge in r²SCAN's bands or a semimetal's gap on the k-mesh. They aren't statistical, and leave out the method's own error."}, "search": ["the learned potential PET-MAD, with D3's dispersion, relaxed 32 placings, and has a work of separation of 0.83 J/m² for this one", "GeTe ends, before relaxing and in one cell of its face, in GeTe, GeTe at 2.1 Å", "InP ends, before relaxing and in one cell of its face, in InP, InP at 2.1 Å"], "other_endings": [], "bonding": "shortest distance across 2.57 Å (P–Ge, the film's atom first); contacts within 1.17 times their covalent radii and 0.7 Å of both atoms' shortest: P–Ge 4.0 per nm² at 2.57 Å, In–Te 4.0 per nm² at 2.88 Å", "structure": {"cell_A": [[4.204, 0.0, 0.0], [0.0, 5.945, 0.0], [0.0, 0.0, 57.6]], "symbols": "Ge Te Ge Te Ge Te Ge Te Ge Te Ge Te Ge Te Ge Te Ge Te Ge Te Ge Te In P In P In P In P In P In P In P In P In P In P In P", "substrate_atoms": 22, "positions_from_the_learned_potential_A": [[0.0, 0.17, 7.0], [0.0, 2.89, 6.71], [2.11, 3.04, 8.59], [2.1, 5.88, 8.83], [0.0, 0.19, 11.12], [4.2, 2.92, 11.04], [2.1, 2.97, 13.07], [2.1, 0.0, 13.07], [0.0, 0.0, 15.17], [0.0, 2.97, 15.17], [2.1, 2.97, 17.27], [2.1, 0.0, 17.27], [0.0, 0.0, 19.38], [0.0, 2.97, 19.38], [2.1, 2.97, 21.48], [2.1, 0.0, 21.48], [0.17, 0.11, 23.58], [4.19, 2.92, 23.57], [2.18, 3.06, 25.73], [2.12, 5.88, 25.69], [0.32, 0.1, 27.77], [0.01, 2.84, 27.72], [3.62, 4.49, 50.25], [1.52, 5.71, 50.89], [1.52, 1.12, 48.7], [3.62, 2.57, 48.61], [3.61, 4.09, 46.53], [1.51, 5.57, 46.59], [1.51, 1.1, 44.5], [3.61, 2.57, 44.5], [3.61, 4.07, 42.43], [1.51, 5.54, 42.43], [1.51, 1.1, 40.36], [3.61, 2.57, 40.36], [3.61, 4.07, 38.29], [1.51, 5.54, 38.29], [1.51, 1.1, 36.23], [3.61, 2.57, 36.23], [3.61, 4.09, 34.2], [1.51, 5.55, 34.14], [1.51, 1.11, 32.06], [3.61, 2.55, 32.16], [3.65, 4.16, 30.23], [1.56, 5.62, 29.95]], "relaxed_positions_A": [[0.0, 0.17, 7.0], [0.0, 2.89, 6.71], [2.11, 3.04, 8.59], [2.1, 5.88, 8.83], [0.0, 0.19, 11.12], [4.2, 2.92, 11.04], [2.1, 2.97, 13.07], [2.1, 0.0, 13.07], [0.0, 0.0, 15.17], [0.0, 2.97, 15.17], [2.1, 2.97, 17.27], [2.1, 0.0, 17.27], [0.0, 0.0, 19.38], [0.0, 2.97, 19.38], [2.1, 2.97, 21.48], [2.1, 0.0, 21.48], [0.17, 0.13, 23.56], [4.18, 2.94, 23.57], [2.22, 3.09, 25.71], [2.13, 5.91, 25.69], [0.3, 0.1, 27.76], [0.01, 2.87, 27.74], [3.64, 4.48, 50.29], [1.54, 5.7, 50.93], [1.54, 1.11, 48.74], [3.64, 2.57, 48.65], [3.64, 4.09, 46.57], [1.54, 5.57, 46.63], [1.53, 1.09, 44.54], [3.63, 2.56, 44.54], [3.63, 4.06, 42.47], [1.53, 5.53, 42.47], [1.53, 1.09, 40.4], [3.63, 2.56, 40.4], [3.63, 4.06, 38.33], [1.53, 5.53, 38.33], [1.53, 1.09, 36.27], [3.63, 2.56, 36.27], [3.63, 4.09, 34.23], [1.53, 5.55, 34.18], [1.53, 1.09, 32.07], [3.63, 2.54, 32.19], [3.66, 4.15, 30.26], [1.56, 5.61, 29.96]], "largest_force_eV_per_A": 0.018}, "notes_on_the_results": {"warnings": ["In r²SCAN's narrower gaps the two crystals' bands overlap, so charge that passes between them may make the offsets too small."]}, "run_times": ["structure search with the learned potential PET-MAD and D3 (44 atoms): 124 s on 16 vCPUs (Intel Xeon).", "r²SCAN+rVV10 potentials and edges of a bulk crystal in our DFT code, 2 runs (2 atoms): 3 to 13 s each on 16 vCPUs (AMD EPYC, Intel Xeon).", "HSE06 band edges of a bulk crystal in our DFT code, 2 runs (2 atoms): 5 to 19 s each on 16 vCPUs (AMD EPYC, Intel Xeon).", "r²SCAN+rVV10 relaxation of a slab in our DFT code, 3 runs (22 to 44 atoms): 55 to 102 s each on 16 vCPUs (AMD EPYC, Intel Xeon).", "r²SCAN+rVV10 single point of a slab in our DFT code, 3 runs (22 to 44 atoms): 18 to 51 s each on 16 vCPUs (AMD EPYC, Intel Xeon)."]}